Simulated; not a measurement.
{"material": "Pnnm RuAs₂(101) on P3₁21 Te(10-10)", "family": "junctions of semiconductors and insulators", "design": {"substrate": "Te", "film": "RuAs2", "fit": 1}, "method": "One abrupt interface between two stoichiometric slabs in vacuum, at 0 K, with the film strained to the substrate. Indices are on the axes of each space group's standard setting. Each crystal was relaxed beforehand in r²SCAN+rVV10 in VASP. The learned potential PET-MAD ranked its faces and endings, and with D3 chose the arrangement, and but for magnetic metals and some other magnets set the film's thinning and inner displacements and each slab's far face, which DFT holds as they are. r²SCAN+rVV10 in our DFT code (PAW, 480 eV, dipole correction) relaxed up to 6 Å on each side of the interface, and the same atoms of each slab alone, for up to three pairs of endings. The values are those of the pair with the highest work of separation less the cost of its two cuts, which is the potential's less what the bare slabs gain in DFT. Band edges are those of the unstrained bulk crystals in HSE06, plus any spin–orbit shift from r²SCAN in VASP, lined up by the atoms' potentials in each slab's middle, and followed to the interface along any field there.", "check_against_measurements": {"summary": "The valence offsets were compared with published measurements on 103 pairs, whatever face was measured, and the conduction offsets on 40, many of them derived from measured gaps. They were 0.91 and 0.93 eV off (root mean square). Half of the valence offsets were within 0.38 eV, but 19 missed by over 1 eV, and the worst by 3.9 eV. Sorted afterwards, those with a face that is said to be made neutral by a partly filled plane, or with a warning of a field, did no better than predicting no change, and those with a gap of over 6 eV were about 1.2 eV off. The work and the dipole are unchecked. About a fifth of the library was added after this comparison: most of its magnets, ordered alloys and semimetals, every crystal of over 24 atoms, and those with Pr, Nd or a noble gas.", "properties": {"valence offset": {"bar": "missed, with a mean error in a change of 0.92 eV, against a bar of 0.35 and 1.76 for predicting no change", "least_change_taken_as_resolved": "0.95 eV"}, "conduction offset": {"bar": "missed, with a mean error in a change of 0.70 eV, against a bar of 0.35 and 1.42 for predicting no change", "least_change_taken_as_resolved": "0.95 eV"}}}, "warnings": ["Nothing tests how far the two crystals would react in time, or whether this interface could be grown. Other faces, endings or oxygen contents can give very different values."], "caution": "Some of these results are doubtful; see the notes after them.", "substrate": {"formula": "Te", "space_group": "P3_121", "lattice_lengths_A": [4.467, 4.467, 5.95], "face": "(10-10)", "cells_in_the_ending": 1, "outer_planes_before_relaxing": "Te, Te at 1.0 Å, Te at 2.1 Å", "hse06_gap_eV": 0.41, "r2scan_rvv10_gap_without_spin_orbit_coupling_eV": 0.34, "spin_orbit_coupling_included": true, "bare_ionisation_energy_eV": 4.7, "bare_electron_affinity_eV": 4.29}, "film": {"formula": "RuAs2", "space_group": "Pnnm", "lattice_lengths_A": [5.427, 6.193, 2.992], "face": "(101)", "cells_in_the_ending": 1, "outer_planes_before_relaxing": "As₂, Ru₂ at 0.4 Å, As₂ at 0.9 Å, As₂ at 2.6 Å", "on_the_relaxed_bare_face": "each element's outermost atom lies at a depth of 0.0 Å for As and 0.6 Å for Ru", "note": "The lattice lengths are the unstrained crystal's, and the bare levels the strained film's.", "hse06_gap_eV": 1.0, "r2scan_rvv10_gap_without_spin_orbit_coupling_eV": 0.62, "spin_orbit_coupling_included": true, "bare_ionisation_energy_eV": 5.26, "bare_electron_affinity_eV": 4.26}, "fit": "3 cells of RuAs₂(101) on 4 of Te(10-10), with [010] along [0001], in 106.3 Å² and 234 atoms; the film is strained by −3.9% and −3.9% in the plane and +1.3% along its normal", "values": {"valence_offset_eV": -0.31, "conduction_offset_eV": 0.28, "work_of_separation_J_per_m2": 1.3, "shortest_distance_across_A": 2.59, "interface_dipole_eV": 0.26, "alignment": "straddling (type I), with the lower conduction edge in Te and the higher valence edge in Te"}, "standard_errors": {}, "definitions": {"valence_offset_eV": "The film's valence edge less the substrate's.", "conduction_offset_eV": "The film's conduction edge less the substrate's.", "work_of_separation_J_per_m2": "The energy to part the interface into two relaxed slabs, with the film still strained.", "shortest_distance_across_A": "The shortest distance between an atom of the substrate and one of the film.", "interface_dipole_eV": "How far joining raises the film's levels against the substrate's, from where a common vacuum level puts them."}, "search": ["the learned potential PET-MAD, with D3's dispersion, relaxed 32 placings, and has a work of separation of 1.32 J/m² for this one", "Te ends, before relaxing and in one cell of its face, in Te, Te at 1.0 Å, Te at 2.1 Å", "RuAs₂ ends, before relaxing and in one cell of its face, in As₂, Ru₂ at 0.4 Å, As₂ at 0.9 Å, As₂ at 2.6 Å"], "other_endings": [], "bonding": "shortest distance across 2.59 Å (Ru–Te, the film's atom first); contacts within 1.17 times their covalent radii and 0.7 Å of both atoms' shortest: Ru–Te 5.6 per nm² at 2.59–2.70 Å, As–Te 4.7 per nm² at 2.60–3.01 Å", "structure": {"cell_A": [[0.0, 5.95, 0.0], [-17.866, 0.0, 0.0], [0.0, 0.0, 60.48]], "symbols": "Te Te Te Te Te Te Te Te Te Te Te Te Te Te Te Te Te Te Te Te Te Te Te Te Te Te Te Te Te Te Te Te Te Te Te Te Te Te Te Te Te Te Te Te Te Te Te Te Te Te Te Te Te Te Te Te Te Te Te Te Te Te Te Te Te Te Te Te Te Te Te Te As As Ru Ru As As As As Ru Ru As As As As Ru Ru As As As As Ru Ru As As As As Ru Ru As As As As Ru Ru As As As As Ru Ru As As As As Ru Ru As As As As Ru Ru As As As As Ru Ru As As As As Ru Ru As As As As Ru Ru As As As As Ru Ru As As As As Ru Ru As As As As Ru Ru As As As As Ru Ru As As As As Ru Ru As As As As Ru Ru As As As As Ru Ru As As As As Ru Ru As As As As Ru Ru As As As As Ru Ru As As As As Ru Ru As As As As Ru Ru As As As As Ru Ru As As As As Ru Ru As As As As Ru Ru As As", "substrate_atoms": 72, "positions_from_the_learned_potential_A": [[-10.65, 5.84, 7.43], [-12.33, 1.9, 8.35], [-10.58, 3.88, 9.46], [-12.83, 5.94, 11.35], [-10.12, 1.98, 12.37], [-12.81, 3.97, 13.39], [-10.57, 0.0, 15.21], [-12.35, 1.98, 16.24], [-10.57, 3.97, 17.26], [-12.81, 0.0, 19.08], [-10.12, 1.98, 20.1], [-12.81, 3.97, 21.13], [-10.57, 0.0, 22.95], [-12.35, 1.98, 23.97], [-10.61, 3.98, 25.03], [-12.82, 5.93, 26.69], [-10.79, 1.99, 27.79], [-13.07, 3.68, 28.96], [-6.18, 5.84, 7.43], [-7.86, 1.9, 8.35], [-6.12, 3.88, 9.46], [-8.36, 5.94, 11.35], [-5.65, 1.98, 12.37], [-8.34, 3.97, 13.39], [-6.11, 0.0, 15.21], [-7.88, 1.98, 16.24], [-6.11, 3.97, 17.26], [-8.34, 0.0, 19.08], [-5.65, 1.98, 20.1], [-8.34, 3.97, 21.13], [-6.11, 0.0, 22.95], [-7.88, 1.98, 23.97], [-6.2, 4.02, 25.03], [-8.68, 0.29, 26.81], [-6.68, 2.84, 28.74], [-9.38, 4.44, 28.86], [-1.72, 5.84, 7.43], [-3.4, 1.9, 8.35], [-1.65, 3.88, 9.46], [-3.89, 5.94, 11.35], [-1.18, 1.98, 12.37], [-3.87, 3.97, 13.39], [-1.64, 0.0, 15.21], [-3.42, 1.98, 16.24], [-1.64, 3.97, 17.26], [-3.87, 0.0, 19.08], [-1.18, 1.98, 20.1], [-3.87, 3.97, 21.13], [-1.64, 0.0, 22.95], [-3.42, 1.98, 23.97], [-1.76, 3.99, 24.99], [-3.84, 2.09, 28.17], [-0.68, 2.71, 28.73], [-5.0, 5.15, 28.78], [-15.12, 5.84, 7.43], [-16.8, 1.9, 8.35], [-15.05, 3.88, 9.46], [-17.29, 5.94, 11.35], [-14.58, 1.98, 12.37], [-17.27, 3.97, 13.39], [-15.04, 0.0, 15.21], [-16.82, 1.98, 16.24], [-15.04, 3.97, 17.26], [-17.27, 0.0, 19.08], [-14.58, 1.98, 20.1], [-17.27, 3.97, 21.13], [-15.04, 0.0, 22.95], [-16.82, 1.98, 23.97], [-15.11, 3.99, 25.01], [-1.0, 5.58, 28.21], [-14.97, 1.39, 27.84], [-15.94, 4.65, 28.79], [-14.69, 4.5, 53.05], [-17.67, 3.12, 53.03], [-13.86, 2.38, 52.37], [-16.84, 5.24, 52.38], [-13.07, 0.14, 52.25], [-16.05, 1.53, 52.23], [-16.06, 4.5, 50.32], [-1.18, 3.12, 50.32], [-15.31, 2.31, 49.83], [-0.42, 5.31, 49.83], [-14.52, 0.15, 49.39], [-17.5, 1.53, 49.39], [-17.47, 4.51, 47.7], [-14.49, 3.11, 47.7], [-16.7, 2.32, 47.21], [-13.73, 5.3, 47.21], [-15.94, 0.14, 46.72], [-1.05, 1.53, 46.72], [-0.99, 4.51, 45.04], [-15.88, 3.11, 45.04], [-0.23, 2.32, 44.55], [-15.11, 5.3, 44.55], [-17.33, 0.14, 44.06], [-14.35, 1.53, 44.06], [-14.29, 4.51, 42.39], [-17.27, 3.11, 42.39], [-13.52, 2.32, 41.9], [-16.5, 5.3, 41.9], [-0.85, 0.14, 41.41], [-15.74, 1.53, 41.41], [-15.67, 4.51, 39.73], [-0.79, 3.11, 39.73], [-14.91, 2.32, 39.24], [-0.02, 5.3, 39.24], [-14.15, 0.14, 38.75], [-17.13, 1.53, 38.75], [-17.06, 4.51, 37.08], [-14.09, 3.11, 37.08], [-16.3, 2.32, 36.59], [-13.32, 5.3, 36.59], [-15.54, 0.14, 36.1], [-0.65, 1.53, 36.1], [-0.58, 4.5, 34.41], [-15.47, 3.11, 34.43], [-17.67, 2.32, 33.95], [-14.71, 5.3, 33.98], [-16.91, 0.13, 33.44], [-13.94, 1.54, 33.44], [-13.88, 4.52, 31.82], [-16.85, 3.09, 31.74], [-1.16, 2.31, 31.33], [-16.07, 5.29, 31.33], [-0.44, 0.1, 30.8], [-15.27, 1.51, 30.75], [-8.74, 4.5, 53.05], [-11.71, 3.12, 53.03], [-7.91, 2.38, 52.37], [-10.88, 5.24, 52.38], [-7.12, 0.14, 52.25], [-10.1, 1.53, 52.23], [-10.11, 4.5, 50.32], [-13.09, 3.12, 50.32], [-9.35, 2.31, 49.83], [-12.33, 5.31, 49.83], [-8.56, 0.15, 49.39], [-11.54, 1.53, 49.39], [-11.51, 4.51, 47.7], [-8.54, 3.11, 47.7], [-10.75, 2.32, 47.21], [-7.77, 5.3, 47.21], [-9.98, 0.14, 46.72], [-12.96, 1.53, 46.72], [-12.9, 4.51, 45.04], [-9.92, 3.11, 45.04], [-12.14, 2.32, 44.55], [-9.16, 5.3, 44.55], [-11.37, 0.14, 44.06], [-8.4, 1.53, 44.06], [-8.33, 4.51, 42.39], [-11.31, 3.11, 42.39], [-7.57, 2.32, 41.9], [-10.55, 5.3, 41.9], [-12.76, 0.14, 41.41], [-9.78, 1.53, 41.41], [-9.72, 4.51, 39.73], [-12.7, 3.11, 39.73], [-8.96, 2.32, 39.24], [-11.93, 5.3, 39.24], [-8.19, 0.14, 38.75], [-11.17, 1.53, 38.75], [-11.11, 4.51, 37.08], [-8.13, 3.11, 37.08], [-10.34, 2.32, 36.59], [-7.37, 5.3, 36.59], [-9.58, 0.14, 36.1], [-12.56, 1.53, 36.1], [-12.48, 4.51, 34.43], [-9.52, 3.11, 34.42], [-11.72, 2.32, 33.95], [-8.74, 5.3, 33.94], [-10.96, 0.14, 33.42], [-7.99, 1.54, 33.43], [-7.92, 4.47, 31.77], [-10.92, 3.11, 31.73], [-13.11, 2.33, 31.34], [-10.09, 5.31, 31.32], [-12.34, 0.09, 30.74], [-9.36, 1.55, 30.81], [-2.78, 4.5, 53.05], [-5.76, 3.12, 53.03], [-1.95, 2.38, 52.37], [-4.93, 5.24, 52.38], [-1.16, 0.14, 52.25], [-4.14, 1.53, 52.23], [-4.15, 4.5, 50.32], [-7.13, 3.12, 50.32], [-3.4, 2.31, 49.83], [-6.38, 5.31, 49.83], [-2.61, 0.15, 49.39], [-5.59, 1.53, 49.39], [-5.56, 4.51, 47.7], [-2.58, 3.11, 47.7], [-4.79, 2.32, 47.21], [-1.81, 5.3, 47.21], [-4.03, 0.14, 46.72], [-7.01, 1.53, 46.72], [-6.94, 4.51, 45.04], [-3.97, 3.11, 45.04], [-6.18, 2.32, 44.55], [-3.2, 5.3, 44.55], [-5.42, 0.14, 44.06], [-2.44, 1.53, 44.06], [-2.38, 4.51, 42.39], [-5.36, 3.11, 42.39], [-1.61, 2.32, 41.9], [-4.59, 5.3, 41.9], [-6.8, 0.14, 41.41], [-3.83, 1.53, 41.41], [-3.76, 4.51, 39.73], [-6.74, 3.11, 39.73], [-3.0, 2.32, 39.24], [-5.98, 5.3, 39.24], [-2.24, 0.14, 38.75], [-5.22, 1.53, 38.75], [-5.15, 4.51, 37.08], [-2.18, 3.11, 37.08], [-4.39, 2.32, 36.59], [-1.41, 5.3, 36.59], [-3.62, 0.14, 36.1], [-6.6, 1.53, 36.1], [-6.53, 4.51, 34.43], [-3.55, 3.11, 34.42], [-5.77, 2.32, 33.94], [-2.78, 5.29, 33.96], [-4.98, 0.14, 33.45], [-2.02, 1.53, 33.43], [-2.01, 4.48, 31.69], [-4.94, 3.12, 31.76], [-7.12, 2.31, 31.3], [-4.18, 5.31, 31.36], [-6.4, 0.13, 30.85], [-3.38, 1.55, 30.76]], "relaxed_positions_A": [[-10.65, 5.84, 7.43], [-12.33, 1.9, 8.35], [-10.58, 3.88, 9.46], [-12.83, 5.94, 11.35], [-10.12, 1.98, 12.37], [-12.81, 3.97, 13.39], [-10.57, 0.0, 15.21], [-12.35, 1.98, 16.24], [-10.57, 3.97, 17.26], [-12.81, 0.0, 19.08], [-10.12, 1.98, 20.1], [-12.81, 3.97, 21.13], [-10.57, 0.0, 22.95], [-12.35, 1.98, 23.97], [-10.63, 3.97, 25.02], [-12.9, 5.88, 26.68], [-10.81, 1.92, 27.68], [-13.03, 3.64, 29.09], [-6.18, 5.84, 7.43], [-7.86, 1.9, 8.35], [-6.12, 3.88, 9.46], [-8.36, 5.94, 11.35], [-5.65, 1.98, 12.37], [-8.34, 3.97, 13.39], [-6.11, 0.0, 15.21], [-7.88, 1.98, 16.24], [-6.11, 3.97, 17.26], [-8.34, 0.0, 19.08], [-5.65, 1.98, 20.1], [-8.34, 3.97, 21.13], [-6.11, 0.0, 22.95], [-7.88, 1.98, 23.97], [-6.16, 3.99, 24.99], [-8.71, 0.22, 26.86], [-6.65, 2.75, 28.79], [-9.38, 4.36, 28.91], [-1.72, 5.84, 7.43], [-3.4, 1.9, 8.35], [-1.65, 3.88, 9.46], [-3.89, 5.94, 11.35], [-1.18, 1.98, 12.37], [-3.87, 3.97, 13.39], [-1.64, 0.0, 15.21], [-3.42, 1.98, 16.24], [-1.64, 3.97, 17.26], [-3.87, 0.0, 19.08], [-1.18, 1.98, 20.1], [-3.87, 3.97, 21.13], [-1.64, 0.0, 22.95], [-3.42, 1.98, 23.97], [-1.73, 3.99, 24.97], [-3.78, 2.03, 28.2], [-0.59, 2.69, 28.82], [-5.04, 5.09, 28.84], [-15.12, 5.84, 7.43], [-16.8, 1.9, 8.35], [-15.05, 3.88, 9.46], [-17.29, 5.94, 11.35], [-14.58, 1.98, 12.37], [-17.27, 3.97, 13.39], [-15.04, 0.0, 15.21], [-16.82, 1.98, 16.24], [-15.04, 3.97, 17.26], [-17.27, 0.0, 19.08], [-14.58, 1.98, 20.1], [-17.27, 3.97, 21.13], [-15.04, 0.0, 22.95], [-16.82, 1.98, 23.97], [-15.11, 4.0, 25.01], [-1.08, 5.42, 28.29], [-15.02, 1.39, 27.75], [-15.88, 4.59, 28.86], [-14.66, 4.45, 53.11], [-17.63, 3.07, 53.1], [-13.83, 2.33, 52.44], [-16.8, 5.19, 52.44], [-13.04, 0.09, 52.31], [-16.02, 1.48, 52.3], [-16.03, 4.45, 50.39], [-1.15, 3.07, 50.39], [-15.28, 2.27, 49.9], [-0.39, 5.26, 49.9], [-14.48, 0.1, 49.46], [-17.47, 1.48, 49.46], [-17.43, 4.46, 47.76], [-14.46, 3.06, 47.76], [-16.67, 2.27, 47.28], [-13.69, 5.25, 47.27], [-15.91, 0.09, 46.78], [-1.02, 1.48, 46.79], [-0.95, 4.46, 45.11], [-15.85, 3.06, 45.11], [-0.19, 2.27, 44.62], [-15.08, 5.25, 44.62], [-17.29, 0.09, 44.13], [-14.32, 1.48, 44.13], [-14.25, 4.46, 42.45], [-17.23, 3.06, 42.45], [-13.49, 2.27, 41.97], [-16.47, 5.25, 41.96], [-0.82, 0.09, 41.48], [-15.71, 1.48, 41.48], [-15.64, 4.46, 39.8], [-0.76, 3.06, 39.8], [-14.88, 2.27, 39.31], [0.01, 5.25, 39.31], [-14.11, 0.09, 38.82], [-17.09, 1.48, 38.82], [-17.03, 4.46, 37.14], [-14.05, 3.06, 37.14], [-16.27, 2.27, 36.66], [-13.29, 5.25, 36.65], [-15.5, 0.09, 36.17], [-0.62, 1.48, 36.17], [-0.56, 4.45, 34.47], [-15.44, 3.06, 34.49], [-17.64, 2.26, 33.99], [-14.68, 5.24, 34.03], [-16.89, 0.06, 33.51], [-13.93, 1.48, 33.5], [-13.87, 4.46, 31.89], [-16.84, 3.05, 31.79], [-1.15, 2.25, 31.36], [-16.06, 5.23, 31.36], [-0.43, 0.03, 30.83], [-15.26, 1.45, 30.75], [-8.7, 4.45, 53.11], [-11.68, 3.07, 53.1], [-7.88, 2.33, 52.44], [-10.85, 5.19, 52.44], [-7.08, 0.09, 52.31], [-10.06, 1.48, 52.3], [-10.07, 4.45, 50.39], [-13.06, 3.07, 50.39], [-9.32, 2.27, 49.9], [-12.3, 5.26, 49.9], [-8.53, 0.1, 49.46], [-11.51, 1.48, 49.46], [-11.48, 4.46, 47.76], [-8.5, 3.06, 47.76], [-10.72, 2.27, 47.28], [-7.74, 5.25, 47.27], [-9.95, 0.09, 46.78], [-12.93, 1.48, 46.79], [-12.87, 4.46, 45.11], [-9.89, 3.06, 45.11], [-12.1, 2.27, 44.62], [-9.13, 5.25, 44.62], [-11.34, 0.09, 44.13], [-8.36, 1.48, 44.13], [-8.3, 4.46, 42.45], [-11.28, 3.06, 42.45], [-7.54, 2.27, 41.97], [-10.51, 5.25, 41.96], [-12.73, 0.09, 41.48], [-9.75, 1.48, 41.48], [-9.69, 4.46, 39.8], [-12.67, 3.06, 39.8], [-8.92, 2.27, 39.31], [-11.9, 5.25, 39.31], [-8.16, 0.09, 38.82], [-11.14, 1.48, 38.82], [-11.07, 4.46, 37.14], [-8.1, 3.06, 37.14], [-10.31, 2.27, 36.66], [-7.33, 5.25, 36.65], [-9.55, 0.09, 36.17], [-12.53, 1.48, 36.17], [-12.47, 4.44, 34.49], [-9.49, 3.05, 34.48], [-11.69, 2.26, 33.99], [-8.71, 5.23, 33.98], [-10.95, 0.06, 33.48], [-7.95, 1.47, 33.52], [-7.93, 4.41, 31.81], [-10.93, 3.06, 31.78], [-13.11, 2.27, 31.36], [-10.09, 5.25, 31.34], [-12.34, 0.01, 30.75], [-9.34, 1.47, 30.94], [-2.75, 4.45, 53.11], [-5.72, 3.07, 53.1], [-1.92, 2.33, 52.44], [-4.89, 5.19, 52.44], [-1.13, 0.09, 52.31], [-4.11, 1.48, 52.3], [-4.12, 4.45, 50.39], [-7.1, 3.07, 50.39], [-3.37, 2.27, 49.9], [-6.34, 5.26, 49.9], [-2.57, 0.1, 49.46], [-5.55, 1.48, 49.46], [-5.52, 4.46, 47.76], [-2.55, 3.06, 47.76], [-4.76, 2.27, 47.28], [-1.78, 5.25, 47.27], [-4.0, 0.09, 46.78], [-6.97, 1.48, 46.79], [-6.91, 4.46, 45.11], [-3.94, 3.06, 45.11], [-6.15, 2.27, 44.62], [-3.17, 5.25, 44.62], [-5.38, 0.09, 44.13], [-2.41, 1.48, 44.13], [-2.34, 4.46, 42.45], [-5.32, 3.06, 42.45], [-1.58, 2.27, 41.97], [-4.56, 5.25, 41.96], [-6.77, 0.09, 41.48], [-3.8, 1.48, 41.48], [-3.73, 4.46, 39.8], [-6.71, 3.06, 39.8], [-2.97, 2.27, 39.31], [-5.95, 5.25, 39.31], [-2.2, 0.09, 38.82], [-5.18, 1.48, 38.82], [-5.12, 4.46, 37.14], [-2.14, 3.06, 37.14], [-4.36, 2.27, 36.66], [-1.38, 5.25, 36.65], [-3.59, 0.09, 36.17], [-6.57, 1.48, 36.17], [-6.5, 4.45, 34.49], [-3.52, 3.05, 34.48], [-5.75, 2.26, 33.99], [-2.76, 5.24, 34.0], [-4.98, 0.08, 33.5], [-2.0, 1.47, 33.49], [-2.02, 4.41, 31.75], [-4.93, 3.06, 31.81], [-7.13, 2.25, 31.32], [-4.19, 5.25, 31.41], [-6.41, 0.05, 30.86], [-3.37, 1.49, 30.78]], "largest_force_eV_per_A": 0.062}, "notes_on_the_results": {"warnings": ["Alone, the slab of RuAs₂ has states deep in its gap, as a face that isn't fully reconstructed does. Its bare levels, the dipole and the work may therefore be far from a real surface's, and so may the line-up where the crystals hardly bond.", "The joined cell has next to no gap in r²SCAN, so the offsets depend on how the states there are filled.", "The joined cell has rearranged, moving an atom of Te in Te by 2.5 Å, and another search could end elsewhere."]}, "run_times": ["structure search with the learned potential PET-MAD and D3 (234 atoms): 656 s on 16 vCPUs (AMD EPYC).", "r²SCAN+rVV10 potentials and edges of a bulk crystal in our DFT code, 2 runs (3 to 6 atoms): 4 to 9 s each on 16 vCPUs (AMD EPYC).", "HSE06 band edges of a bulk crystal in our DFT code, 2 runs (3 to 6 atoms): 7 to 8 s each on 16 vCPUs (AMD EPYC).", "r²SCAN+rVV10 relaxation of a slab in our DFT code (234 atoms): 2,645 s on 60 vCPUs (Intel Xeon).", "r²SCAN+rVV10 single point of a slab in our DFT code (234 atoms): 848 s on 60 vCPUs (Intel Xeon).", "r²SCAN+rVV10 relaxation of a slab in our DFT code, 2 runs (72 to 162 atoms): 182 to 1,733 s each on 16 vCPUs (AMD EPYC, Intel Xeon).", "r²SCAN+rVV10 single point of a slab in our DFT code, 2 runs (72 to 162 atoms): 98 to 286 s each on 16 vCPUs (AMD EPYC, Intel Xeon)."]}